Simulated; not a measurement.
{"reaction": "AlF3 + AlCl3 → AlClF2 + AlCl2F", "what": "Exchange of ligands in the gas: F on Al changes places with Cl on the Al of AlCl3.", "about": "One reaction of two uncharged molecules in the gas. The first is a precursor for atomic layer or chemical vapour deposition, a fragment of one or the product of its earlier exchanges, and the other a co-reactant, etchant, by-product or radical that it may meet. Such reactions run where doses overlap, and are only analogues of those on a surface. The reaction was listed by rule, so the same pair may react faster in another way, and its molecules may never have been made. Each is taken as a monomer, though some, such as BH3 and many of Al's, dimerise. Formulas show which atoms are joined, and no multiple bonds.", "method": {"program": "PySCF 2.15.1, in Gaussian basis sets with density fitting. Elements beyond Kr have scalar-relativistic core potentials, and lighter ones no relativity.", "search": "The learned potential OrbMol-v2 searched each molecule's shapes, conformers and spins. It sought the path from random guesses with the bonds half made, and by drawing the free molecules together, and followed each saddle down on both sides. Isomers of one complex are taken to interconvert freely.", "structures": "The lowest few forms of each molecule and the lowest path's saddles were relaxed in ωB97X-D3(BJ), in def2-TZVP with def2-SVP on C and H. So were that path's intermediates, and the reactants' complex and the deepest one where the potential binds them by over 34 kJ/mol, in one whole spin. That functional also gave the harmonic vibrations (by finite differences), the dipoles, the Mayer bond orders and the Hirshfeld charges, whose free atoms are spherical, spin-restricted Hartree–Fock ones.", "energies": "Single points on those structures in def2-TZVPD, with no counterpoise correction. ωB97M-V is the main method, and each molecule has the spin that is lowest in it. Open shells are unrestricted, and so is a singlet saddle, pair's complex or molecule with a partly filled d shell, where ωB97X-D3(BJ) finds that lower. Those states were tested for stability only in that functional, from which the others start. The d⁰ molecules of Cr, Ru and Os were tested too, unless a doubt says otherwise, but are taken as open shells only where all four functionals prefer that by 8 kJ/mol or more, since exact exchange favours it. Other singlet molecules are restricted and untested. r²SCAN has no exact exchange, and usually puts barriers too low. Spin–orbit coupling is left out, but for the levels of free O, OH and halogen atoms, which are from separate first-order PBE0 runs in our DFT code.", "CCSD(T)": "On restricted Hartree–Fock orbitals with a frozen core, in def2-TZVPP, plus MP2's change on going to def2-QZVPP. It isn't extrapolated to a complete basis. Transition metals' outer s and p shells, and the d shells of Ga to Br and In to I, are correlated in these valence bases with no counterpoise correction, which overbinds their saddles and complexes (by up to 26 kJ/mol, or 39%, in a few tests in MP2).", "thermal_terms": "Ideal gases at 1 bar, of rigid rotors with unscaled harmonic vibrations, each in one conformer. The entropy of modes under about 100 cm⁻¹ is damped by Grimme's formula. All the methods share these terms.", "rates": "Transition-state theory from the free reactants over each saddle, with Eckart's tunnelling. That is in series with their meeting, as hard spheres 5 Å across, and with the products' parting, by detailed balance with such a meeting (or for a single product, with its falling apart at kT/h). They're forward rates, in the limit of high pressure, with any complex in a steady state. An error of 10 kJ/mol changes one eightfold at 300 °C. The shared entropies' error can be tenfold too, and isn't in the spread."}, "known_errors": ["Against measurements on small molecules, ωB97M-V missed three of our five marks. Its reaction enthalpies are off by 7 kJ/mol on average (8%) in 27 cases with no transition metal, which passed, and by 20 (24%) in 14 with one, which missed. Its 16 rates of abstraction are off threefold on average, which passed. Its 12 other rates are off twentyfold, and their changes between like cases by 106%, which missed. The worst are its only two of transition metals: Ti(NMe2)4 with NH3 is ten million times too slow, for no known reason, and Fe(CO)4 with H2, which changes spin, 20,000 times too fast. Its 20 activation energies are off by 7 kJ/mol (42%), which missed. In that order CCSD(T), which lacks that Ti case, is off by 6%, 16%, elevenfold, eightfold and 21%. Four more cases have no calculated rate. Nearly all the rates are of silanes and germanes, and none is of Mo, W, Ru, Rh or Ir, nor of an exchange between centres, a silylation, an addition to an oxo or a transfer of O.", "In 47 random cases with a rate, most of them small, a separate search from other random starts gave one over ten times higher in 1 (2%), by 300,000 times, and over ten times lower in 2.", "DFT refines only the potential's lowest saddle for a stage, unless that fails. "], "molecules": {"AlF3": {"spin": "singlet", "reacting_bonds": ["Al–F 1.64 Å, order 1.15"], "charges_e": ["Al +0.86"], "dipole_D": 0.0, "symmetry_number": 6}, "AlCl3": {"spin": "singlet", "reacting_bonds": ["Al–Cl 2.07 Å, order 1.27"], "charges_e": ["Al +0.54"], "dipole_D": 0.0, "symmetry_number": 6}, "AlClF2": {"spin": "singlet", "reacting_bonds": ["Al–Cl 2.06 Å, order 1.27"], "charges_e": ["Al +0.75"], "dipole_D": 0.44, "symmetry_number": 2}, "AlCl2F": {"spin": "singlet", "reacting_bonds": ["Al–F 1.64 Å, order 1.15"], "charges_e": ["Al +0.64"], "dipole_D": 0.42, "symmetry_number": 2}}, "reaction_enthalpy_at_298_K_kJ_mol": {"ωB97M-V": -1.5, "PW6B95-D3(BJ)": -0.6, "PBE0-D3(BJ)": -0.2, "r²SCAN-D4": -2.0, "CCSD(T)": -0.2, "range": "1.8 kJ/mol, of values near zero", "signs": "too near zero to tell"}, "of_which_zero_point_kJ_mol": 0.0, "reaction_entropy_at_298_K_J_mol_K": 18.8, "ωB97M-V_reaction_free_energy_at_1_bar_kJ_mol": {"100 °C": -8.6, "200 °C": -10.5, "300 °C": -12.5, "400 °C": -14.4}, "paths": [{"whole_spin": "singlet", "tries": 64, "path": "The lowest found. A lower one may exist.", "stages": [{"no_barrier": "On the potential the free reactants can fall together into an intermediate with both the old and the new bonds with no barrier. ωB97X-D3(BJ) single points at 23 places on that approach, from +0 to -196 kJ/mol over those molecules in their lowest spins, show none over 4 kJ/mol, though one between two of them wouldn't show, and that functional and basis tend to bind more than ωB97M-V does."}, {"no_barrier": "On the potential the free products can fall together into an intermediate with both the old and the new bonds with no barrier. ωB97X-D3(BJ) single points at 22 places on that approach, from +0 to -194 kJ/mol over those molecules in their lowest spins, show none over 4 kJ/mol, though one between two of them wouldn't show, and that functional and basis tend to bind more than ωB97M-V does."}], "lowest_complexes_found": [{"what": "the products' complex", "enthalpy_over_the_free_reactants_at_298_K_kJ_mol": {"ωB97M-V": -193.5, "PW6B95-D3(BJ)": -193.8, "PBE0-D3(BJ)": -189.6, "r²SCAN-D4": -199.9, "range": "10.3 kJ/mol, 5% of their mean size", "signs": "agree"}, "entropy_at_298_K_J_mol_K": -161.2, "parting": ["Al–F 1.81 Å, order 0.62", "Al–Cl 4.16 Å, order 0.00"], "forming": ["Al–Cl 2.06 Å, order 1.27", "Al–F 1.81 Å, order 0.62"], "other_bonds_between_the_two": ["F–Al 1.81 Å, order 0.62"], "charge_on_the_first_reactants_atoms_e": 0.01}, {"what": "an intermediate with both the old and the new bonds", "enthalpy_over_the_free_reactants_at_298_K_kJ_mol": {"ωB97M-V": -169.6, "PW6B95-D3(BJ)": -171.3, "PBE0-D3(BJ)": -169.4, "r²SCAN-D4": -175.2, "range": "5.8 kJ/mol, 3% of their mean size", "signs": "agree"}, "entropy_at_298_K_J_mol_K": -157.2, "parting": ["Al–F 1.79 Å, order 0.62", "Al–Cl 2.27 Å, order 0.69"], "forming": ["Al–Cl 2.24 Å, order 0.71", "Al–F 1.80 Å, order 0.62"], "charge_on_the_first_reactants_atoms_e": -0.09}]}], "rates": {"no_saddle": "The methods enter only by the reaction's free energy, so their agreement says nothing of the rate's error.", "°C": [100, 200, 300, 400], "log10_rate_constant_cm3_per_molecule_and_s": {"ωB97M-V": [-9.5, -9.5, -9.5, -9.4], "PW6B95-D3(BJ)": [-9.5, -9.5, -9.5, -9.4], "PBE0-D3(BJ)": [-9.6, -9.5, -9.5, -9.4], "r²SCAN-D4": [-9.5, -9.5, -9.4, -9.4], "CCSD(T)": [-9.6, -9.5, -9.5, -9.4], "range": [0.1, 0.0, 0.1, 0.0]}, "ωB97M-V_log10_chance_per_collision": [0.0, 0.0, 0.0, 0.0], "ωB97M-V_limited_at_300_°C_by": "the reactants' meeting, so this is only a ceiling, and the need to line up can make the real rate far lower"}, "doubts": ["Some of these results are doubtful; see the notes after them."], "notes_on_the_results": {"doubts": ["At 100 °C and 1 bar a complex's free energy in ωB97M-V is 124 kJ/mol under both the free reactants' and the products'. So once collisions have cooled it the pair can be held there, and the products may come far more slowly than this rate, which counts only free reactants."]}, "run_times": ["search over shapes, conformers and spins, with the learned potential OrbMol-v2, 4 runs (4 atoms): 13 to 16 s each on 4 vCPUs (AMD EPYC).", "ωB97X-D3(BJ) relaxations and vibrations, and single points in four functionals, in PySCF, 4 runs (4 atoms): 55 to 91 s each on 4 vCPUs (AMD EPYC).", "search for a reaction's path, with the learned potential OrbMol-v2 (8 atoms): 146 s on 16 vCPUs (AMD EPYC).", "ωB97X-D3(BJ) single points along a path, in PySCF, 2 runs (8 atoms): 197 to 199 s each on 8 vCPUs (AMD EPYC).", "ωB97X-D3(BJ) relaxation of a complex, its vibrations, and single points in four functionals, in PySCF, 2 runs (8 atoms): 363 to 370 s each on 8 vCPUs (AMD EPYC).", "CCSD(T) in a triple-zeta basis, and MP2 in that and a quadruple-zeta one, in PySCF, 4 runs (4 atoms): 43 to 81 s each on 4 vCPUs (AMD EPYC)."]}